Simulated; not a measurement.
{"series": "Thermal ALD on C54-TiSi₂(131) from TiF4", "what_changes": "the co-reactant", "about": "These values are gathered from the members' own records, and the series may have further members that aren't given here. A pair of members is compared in the methods that have both. The methods disagree on it if two put it in opposite orders, each by more than any stated margin, and it's otherwise too close to tell if one is within that margin. Signs are counted likewise. A percentage is null where the mean size is within the margin. Agreement between methods doesn't show that they're right.", "quantities": [{"quantity": "the lowest temperature at which the film grows, limited or not, in K", "methods_and_checks": ["Our own mean-field simulations of thermal ALD on one face of the film, every 25 °C from 50 to 650 °C, with rate constants from plane-wave DFT: rev-vdW-DF2's structures and vibrations, and each functional's single points. Doses are 10 Pa of the precursor for 2 s and 100 Pa of each co-reactant for 10 s. optB88-vdW is close kin to rev-vdW-DF2, and RPBE has no dispersion, which can give a molecule a false barrier to landing. The model has only the film's own surface and buries free carbon only where a quantity says so, so it can miss the decomposition that ends a real window. It assumes that by-products never return, so that an uphill cycle can run, that a dose of Si or B limits itself, and that just one layer of a compound film can react in a cycle, and mixes freely. It also assumes that H and a co-reactant's own species don't crowd the precursor's, though in DFT's layers they do. Many windows rest on that, so a note gives rev-vdW-DF2's value with shared crowding where it differs. Each cycle has its own list of steps, whose choice can change a carbon-bearing precursor's growth hundreds of times, and decide whether there is any. A full layer can jam, since a step's products need their whole size in it, which can give a false lack of growth. Growth can be very sensitive to those sizes: making one residue 7% smaller cut one cycle's a hundredfold, and giving fragments that differ only in H their own sizes, in place of one, moved some onsets by over 200 K, in several functionals alike. Growth counts as the film's where it's near its composition, the precursor doesn't go on depositing with its residues, and no one foreign solid stays favoured, with over one atom a nm² of its foreign elements on the face, through all the doses (in unlimited growth, the precursor's) of the last cycle, or of most of the last ones where they swing. One usually is after some dose, so a real film may be impure. Growth doesn't count as self-limited where a longer dose of the precursor, or of a co-reactant with Al or Zn, was found to raise the deposit steeply, to several layers. All four functionals put every checked deposition from a halide, a carbonyl or RuO4 too far uphill, by about half of its enthalpy's mean size, so a lack of growth, or etching, may be false even where they agree. This model missed our pass mark against published processes (70% of each outcome right, and temperatures within 50 K, better than guessing their median and 75% in order). So did an earlier version, whose cases guided its changes. It ran at its own doses, on flat faces, and is fitted to no case, but wasn't built blind to any. Growth counted, self-limited or not, at any temperature that the paper tried, unless one foreign solid stayed favoured. The figures are rev-vdW-DF2's. Its new cases are too few for a pass. Of 6 processes that grew the metal, it grew it in 3, but all of those are just old cases with one more dose. In 6 that grew an oxide or a nitride, it grew no metal, but nothing else either. For 7 precursors, its temperatures of decomposition were a mean 219 K from the published ones (42% of the absolute temperature; +162 K with its sign), or 120 K (23%; +40 K) if their carbon can become graphite, against 85 K for guessing their median. Many of the published ones are only upper bounds, and one is disputed. On the old cases, which are no test of the changes, it grew the metal in 19 of the 24 that did (RPBE in 4, and rev-vdW-DF2 in 2 if every adsorbate crowds every other), and wrongly in 3 of the 11 that didn't. It was off by 78 K (16%; +58 K) in 18 lowest reported temperatures of growth, against 47 K for guessing, and by 267 K (50%; +255 K) in 8 of decomposition, or 126 K (24%; +37 K) with graphite, against 86 K. Temperatures outside 50 to 650 °C count as those ends, and without graphite 9 of the 15 precursors didn't decompose below 650 °C. Most of the processes that grew the metal burn the ligands of Ru, Rh or Ir, and none confirms the model's growth from a chloride, or of a silicide or an aluminide. The model also missed our pass mark on published processes for Co, Cu, Ni, Pt, W and four nitrides, with no silicide or aluminide among them. They were listed beforehand, but the model was then changed after runs on closely related cycles, and a few weren't calculated. In rev-vdW-DF2 it grew the metal in 13 of 15 that did (7 if every adsorbate crowds every other, and 4 in RPBE), though two of those were only a Cu precursor's own decomposition. The count stayed at 13 until more of nitrogen's steps were added, which made it 14, but that came after these results had been seen, so the gain is no test. It grew the metal in just 2 of 12 more that had been set aside as poorer tests. It grew a conducting nitride in 2 of 10 that did, and only from 450 °C. Of 28 that gave an oxide, another nitride or nothing, it wrongly grew the conductor in 11 (4 with that crowding), and nothing in 14. With O₂ or O₃ as the only co-reactant, all 12 processes of Co, Cu, Ni and W really gave oxides, but it gave the metal in 7. It was off by a mean 122 K (23% of the absolute temperature; +89 K with its sign) in 11 lowest reported temperatures of growth, most of all on the nitrides, against 79 K for guessing their median. In 11 temperatures of decomposition, many only bounds and none on Cu or Ni, it was off by 264 K (51%; +264 K), or 135 K (26%; +84 K) with graphite, against 66 K. Those figures count as 650 °C the 2 that didn't grow below that, and the 7 that didn't decompose (1 with graphite)."], "members": [{"member": "Si2Cl6 and then H2", "note": "None up to 923 K in rev-vdW-DF2, r²SCAN+rVV10, optB88-vdW and RPBE. TiF3 leaves as fast as its vapour pressure in the model allows at 275 °C in rev-vdW-DF2; 375 to 400 °C in r²SCAN+rVV10; 325 °C in optB88-vdW. That rate is an upper bound, and the pressure can be several powers of ten off, so any etching, onset or end of growth there is unsure."}, {"member": "Si2H6", "note": "TiF3 leaves as fast as its vapour pressure in the model allows at 275 to 325 °C in rev-vdW-DF2; 375 to 475 °C in r²SCAN+rVV10; 325 to 400 °C in optB88-vdW. That rate is an upper bound, and the pressure can be several powers of ten off, so any etching, onset or end of growth there is unsure. Whether the film grows up to 400 °C in rev-vdW-DF2 is reversed if a metal atom can join or leave the film with one halogen, as at a kink. Near or below the simulated amounts of Si*, DFT's layers rebuild the face or react, so their saturation is unsure, and a real face may go on reacting.", "rev-vdW-DF2": 698.0, "r²SCAN+rVV10": 748.0, "optB88-vdW": 698.0, "RPBE": 648.0}, {"member": "Si3H8", "note": "With shared crowding, 673 K. TiF3 leaves as fast as its vapour pressure in the model allows at 275 to 325 °C in rev-vdW-DF2; 375 to 475 °C in r²SCAN+rVV10; 325 to 400 °C in optB88-vdW. That rate is an upper bound, and the pressure can be several powers of ten off, so any etching, onset or end of growth there is unsure. Whether the film grows up to 400 °C in rev-vdW-DF2 is reversed if a metal atom can join or leave the film with one halogen, as at a kink.", "rev-vdW-DF2": 698.0, "r²SCAN+rVV10": 773.0, "optB88-vdW": 698.0, "RPBE": 648.0}, {"member": "SiCl4 and then H2", "note": "None up to 923 K in rev-vdW-DF2, r²SCAN+rVV10, optB88-vdW and RPBE. TiF3 leaves as fast as its vapour pressure in the model allows at 275 to 300 °C in rev-vdW-DF2; 375 to 425 °C in r²SCAN+rVV10; 325 to 350 °C in optB88-vdW. That rate is an upper bound, and the pressure can be several powers of ten off, so any etching, onset or end of growth there is unsure."}, {"member": "SiH2Cl2", "note": "TiF3 leaves as fast as its vapour pressure in the model allows at 275 to 325 °C in rev-vdW-DF2; 375 to 475 °C in r²SCAN+rVV10; 325 to 400 °C in optB88-vdW. That rate is an upper bound, and the pressure can be several powers of ten off, so any etching, onset or end of growth there is unsure. Whether the film grows up to 400 °C in rev-vdW-DF2 is reversed if a metal atom can join or leave the film with one halogen, as at a kink. Near or below the simulated amounts of Si*, DFT's layers rebuild the face or react, so their saturation is unsure, and a real face may go on reacting.", "rev-vdW-DF2": 698.0, "r²SCAN+rVV10": 773.0, "optB88-vdW": 698.0, "RPBE": 648.0}, {"member": "SiH2I2", "note": "TiF3 leaves as fast as its vapour pressure in the model allows at 275 to 325 °C in rev-vdW-DF2; 375 to 475 °C in r²SCAN+rVV10; 325 to 400 °C in optB88-vdW. That rate is an upper bound, and the pressure can be several powers of ten off, so any etching, onset or end of growth there is unsure. Whether the film grows up to 400 °C in rev-vdW-DF2 is reversed if a metal atom can join or leave the film with one halogen, as at a kink.", "rev-vdW-DF2": 698.0, "r²SCAN+rVV10": 773.0, "optB88-vdW": 698.0, "RPBE": 648.0}, {"member": "SiH3CH3", "note": "None up to 923 K in rev-vdW-DF2, r²SCAN+rVV10, optB88-vdW and RPBE. With shared crowding, 673 K. TiF3 leaves as fast as its vapour pressure in the model allows at 275 °C in rev-vdW-DF2; 375 to 475 °C in r²SCAN+rVV10; 325 °C in optB88-vdW. That rate is an upper bound, and the pressure can be several powers of ten off, so any etching, onset or end of growth there is unsure. Near or below the simulated amounts of Si*, DFT's layers rebuild the face or react, so their saturation is unsure, and a real face may go on reacting."}, {"member": "SiH3Cl", "note": "With shared crowding, 748 K. TiF3 leaves as fast as its vapour pressure in the model allows at 275 to 325 °C in rev-vdW-DF2; 375 to 475 °C in r²SCAN+rVV10; 325 to 400 °C in optB88-vdW. That rate is an upper bound, and the pressure can be several powers of ten off, so any etching, onset or end of growth there is unsure. Whether the film grows up to 400 °C in rev-vdW-DF2 is reversed if a metal atom can join or leave the film with one halogen, as at a kink. Near or below the simulated amounts of Si*, DFT's layers rebuild the face or react, so their saturation is unsure, and a real face may go on reacting.", "rev-vdW-DF2": 698.0, "r²SCAN+rVV10": 723.0, "optB88-vdW": 673.0, "RPBE": 623.0}, {"member": "SiH3N(CH3)2", "note": "None up to 923 K in rev-vdW-DF2, r²SCAN+rVV10, optB88-vdW and RPBE. With shared crowding, 673 K. The cycles already deposit from 648 K in RPBE (solid SiC), and only the favouring of that solid keeps this from counting. How much of it would form wasn't calculated. TiF3 leaves as fast as its vapour pressure in the model allows at 275 to 300 °C in rev-vdW-DF2; 375 to 475 °C in r²SCAN+rVV10; 325 to 400 °C in optB88-vdW. That rate is an upper bound, and the pressure can be several powers of ten off, so any etching, onset or end of growth there is unsure. Near or below the simulated amounts of Si*, DFT's layers rebuild the face or react, so their saturation is unsure, and a real face may go on reacting."}, {"member": "SiH4", "note": "With shared crowding, 698 K. TiF3 leaves as fast as its vapour pressure in the model allows at 275 to 325 °C in rev-vdW-DF2; 375 to 475 °C in r²SCAN+rVV10; 325 to 400 °C in optB88-vdW. That rate is an upper bound, and the pressure can be several powers of ten off, so any etching, onset or end of growth there is unsure. Near or below the simulated amounts of Si*, DFT's layers rebuild the face or react, so their saturation is unsure, and a real face may go on reacting.", "rev-vdW-DF2": 673.0, "r²SCAN+rVV10": 748.0, "optB88-vdW": 673.0, "RPBE": 648.0}, {"member": "SiH4 and then H2", "note": "TiF3 leaves as fast as its vapour pressure in the model allows at 275 to 325 °C in rev-vdW-DF2; 375 to 475 °C in r²SCAN+rVV10; 325 to 400 °C in optB88-vdW. That rate is an upper bound, and the pressure can be several powers of ten off, so any etching, onset or end of growth there is unsure. Near or below the simulated amounts of Si*, DFT's layers rebuild the face or react, so their saturation is unsure, and a real face may go on reacting.", "rev-vdW-DF2": 673.0, "r²SCAN+rVV10": 723.0, "optB88-vdW": 673.0, "RPBE": 623.0}, {"member": "SiHCl3 and then H2", "note": "None up to 923 K in rev-vdW-DF2, r²SCAN+rVV10, optB88-vdW and RPBE. TiF3 leaves as fast as its vapour pressure in the model allows at 275 to 300 °C in rev-vdW-DF2; 375 to 475 °C in r²SCAN+rVV10; 325 to 400 °C in optB88-vdW. That rate is an upper bound, and the pressure can be several powers of ten off, so any etching, onset or end of growth there is unsure. Up to 400 °C the film is etched as TiCl4 in only some functionals (350 to 400 °C in rev-vdW-DF2; 300 to 400 °C in optB88-vdW; 350 to 400 °C in RPBE), so that may be their error."}], "agreement": {"all methods but RPBE": {"on_each_member's_sign": {"agree": 7, "disagree": 0}, "on_each_pair's_order": {"agree": 0, "disagree": 0, "too_close_to_tell": 21}}, "all methods": {"on_each_member's_sign": {"agree": 7, "disagree": 0}, "on_each_pair's_order": {"agree": 0, "disagree": 0, "too_close_to_tell": 21}}, "r²SCAN+rVV10 against rev-vdW-DF2": {"on_each_member's_sign": {"agree": 7, "disagree": 0}, "on_each_pair's_order": {"agree": 0, "disagree": 0, "too_close_to_tell": 21}, "mean_difference": 60.7, "mean_absolute_difference_as_percent_of_the_mean_size": 8.8, "mean_absolute_difference_in_changes_between_members_as_percent_of_their_mean_size": null}, "optB88-vdW against rev-vdW-DF2": {"on_each_member's_sign": {"agree": 7, "disagree": 0}, "on_each_pair's_order": {"agree": 0, "disagree": 0, "too_close_to_tell": 21}, "mean_difference": -3.57, "mean_absolute_difference_as_percent_of_the_mean_size": 0.5, "mean_absolute_difference_in_changes_between_members_as_percent_of_their_mean_size": null}, "RPBE against rev-vdW-DF2": {"on_each_member's_sign": {"agree": 7, "disagree": 0}, "on_each_pair's_order": {"agree": 0, "disagree": 0, "too_close_to_tell": 21}, "mean_absolute_difference_as_percent_of_the_mean_size": 7.2, "mean_absolute_difference_in_changes_between_members_as_percent_of_their_mean_size": null}}}, {"quantity": "the width of the film's window of self-limited growth up to 400 °C, in K (25 for each temperature in it)", "methods_and_checks": ["Our own mean-field simulations of thermal ALD on one face of the film, every 25 °C from 50 to 650 °C, with rate constants from plane-wave DFT: rev-vdW-DF2's structures and vibrations, and each functional's single points. Doses are 10 Pa of the precursor for 2 s and 100 Pa of each co-reactant for 10 s. optB88-vdW is close kin to rev-vdW-DF2, and RPBE has no dispersion, which can give a molecule a false barrier to landing. The model has only the film's own surface and buries free carbon only where a quantity says so, so it can miss the decomposition that ends a real window. It assumes that by-products never return, so that an uphill cycle can run, that a dose of Si or B limits itself, and that just one layer of a compound film can react in a cycle, and mixes freely. It also assumes that H and a co-reactant's own species don't crowd the precursor's, though in DFT's layers they do. Many windows rest on that, so a note gives rev-vdW-DF2's value with shared crowding where it differs. Each cycle has its own list of steps, whose choice can change a carbon-bearing precursor's growth hundreds of times, and decide whether there is any. A full layer can jam, since a step's products need their whole size in it, which can give a false lack of growth. Growth can be very sensitive to those sizes: making one residue 7% smaller cut one cycle's a hundredfold, and giving fragments that differ only in H their own sizes, in place of one, moved some onsets by over 200 K, in several functionals alike. Growth counts as the film's where it's near its composition, the precursor doesn't go on depositing with its residues, and no one foreign solid stays favoured, with over one atom a nm² of its foreign elements on the face, through all the doses (in unlimited growth, the precursor's) of the last cycle, or of most of the last ones where they swing. One usually is after some dose, so a real film may be impure. Growth doesn't count as self-limited where a longer dose of the precursor, or of a co-reactant with Al or Zn, was found to raise the deposit steeply, to several layers. All four functionals put every checked deposition from a halide, a carbonyl or RuO4 too far uphill, by about half of its enthalpy's mean size, so a lack of growth, or etching, may be false even where they agree. This model missed our pass mark against published processes (70% of each outcome right, and temperatures within 50 K, better than guessing their median and 75% in order). So did an earlier version, whose cases guided its changes. It ran at its own doses, on flat faces, and is fitted to no case, but wasn't built blind to any. Growth counted, self-limited or not, at any temperature that the paper tried, unless one foreign solid stayed favoured. The figures are rev-vdW-DF2's. Its new cases are too few for a pass. Of 6 processes that grew the metal, it grew it in 3, but all of those are just old cases with one more dose. In 6 that grew an oxide or a nitride, it grew no metal, but nothing else either. For 7 precursors, its temperatures of decomposition were a mean 219 K from the published ones (42% of the absolute temperature; +162 K with its sign), or 120 K (23%; +40 K) if their carbon can become graphite, against 85 K for guessing their median. Many of the published ones are only upper bounds, and one is disputed. On the old cases, which are no test of the changes, it grew the metal in 19 of the 24 that did (RPBE in 4, and rev-vdW-DF2 in 2 if every adsorbate crowds every other), and wrongly in 3 of the 11 that didn't. It was off by 78 K (16%; +58 K) in 18 lowest reported temperatures of growth, against 47 K for guessing, and by 267 K (50%; +255 K) in 8 of decomposition, or 126 K (24%; +37 K) with graphite, against 86 K. Temperatures outside 50 to 650 °C count as those ends, and without graphite 9 of the 15 precursors didn't decompose below 650 °C. Most of the processes that grew the metal burn the ligands of Ru, Rh or Ir, and none confirms the model's growth from a chloride, or of a silicide or an aluminide. The model also missed our pass mark on published processes for Co, Cu, Ni, Pt, W and four nitrides, with no silicide or aluminide among them. They were listed beforehand, but the model was then changed after runs on closely related cycles, and a few weren't calculated. In rev-vdW-DF2 it grew the metal in 13 of 15 that did (7 if every adsorbate crowds every other, and 4 in RPBE), though two of those were only a Cu precursor's own decomposition. The count stayed at 13 until more of nitrogen's steps were added, which made it 14, but that came after these results had been seen, so the gain is no test. It grew the metal in just 2 of 12 more that had been set aside as poorer tests. It grew a conducting nitride in 2 of 10 that did, and only from 450 °C. Of 28 that gave an oxide, another nitride or nothing, it wrongly grew the conductor in 11 (4 with that crowding), and nothing in 14. With O₂ or O₃ as the only co-reactant, all 12 processes of Co, Cu, Ni and W really gave oxides, but it gave the metal in 7. It was off by a mean 122 K (23% of the absolute temperature; +89 K with its sign) in 11 lowest reported temperatures of growth, most of all on the nitrides, against 79 K for guessing their median. In 11 temperatures of decomposition, many only bounds and none on Cu or Ni, it was off by 264 K (51%; +264 K), or 135 K (26%; +84 K) with graphite, against 66 K. Those figures count as 650 °C the 2 that didn't grow below that, and the 7 that didn't decompose (1 with graphite)."], "members": [{"member": "Si2Cl6 and then H2", "note": "TiF3 leaves as fast as its vapour pressure in the model allows at 275 °C in rev-vdW-DF2; 375 to 400 °C in r²SCAN+rVV10; 325 °C in optB88-vdW. That rate is an upper bound, and the pressure can be several powers of ten off, so any etching, onset or end of growth there is unsure.", "rev-vdW-DF2": 0.0, "r²SCAN+rVV10": 0.0, "optB88-vdW": 0.0, "RPBE": 0.0}, {"member": "Si2H6", "note": "TiF3 leaves as fast as its vapour pressure in the model allows at 275 to 325 °C in rev-vdW-DF2; 375 to 475 °C in r²SCAN+rVV10; 325 to 400 °C in optB88-vdW. That rate is an upper bound, and the pressure can be several powers of ten off, so any etching, onset or end of growth there is unsure. Whether the film grows up to 400 °C in rev-vdW-DF2 is reversed if a metal atom can join or leave the film with one halogen, as at a kink. Near or below the simulated amounts of Si*, DFT's layers rebuild the face or react, so their saturation is unsure, and a real face may go on reacting.", "rev-vdW-DF2": 0.0, "r²SCAN+rVV10": 0.0, "optB88-vdW": 0.0}, {"member": "Si3H8", "note": "With shared crowding, 25 K. TiF3 leaves as fast as its vapour pressure in the model allows at 275 to 325 °C in rev-vdW-DF2; 375 to 475 °C in r²SCAN+rVV10; 325 to 400 °C in optB88-vdW. That rate is an upper bound, and the pressure can be several powers of ten off, so any etching, onset or end of growth there is unsure. Whether the film grows up to 400 °C in rev-vdW-DF2 is reversed if a metal atom can join or leave the film with one halogen, as at a kink.", "rev-vdW-DF2": 0.0, "r²SCAN+rVV10": 0.0, "optB88-vdW": 0.0}, {"member": "SiCl4 and then H2", "note": "TiF3 leaves as fast as its vapour pressure in the model allows at 275 to 300 °C in rev-vdW-DF2; 375 to 425 °C in r²SCAN+rVV10; 325 to 350 °C in optB88-vdW. That rate is an upper bound, and the pressure can be several powers of ten off, so any etching, onset or end of growth there is unsure.", "rev-vdW-DF2": 0.0, "r²SCAN+rVV10": 0.0, "optB88-vdW": 0.0, "RPBE": 0.0}, {"member": "SiH2Cl2", "note": "TiF3 leaves as fast as its vapour pressure in the model allows at 275 to 325 °C in rev-vdW-DF2; 375 to 475 °C in r²SCAN+rVV10; 325 to 400 °C in optB88-vdW. That rate is an upper bound, and the pressure can be several powers of ten off, so any etching, onset or end of growth there is unsure. Whether the film grows up to 400 °C in rev-vdW-DF2 is reversed if a metal atom can join or leave the film with one halogen, as at a kink. Near or below the simulated amounts of Si*, DFT's layers rebuild the face or react, so their saturation is unsure, and a real face may go on reacting.", "rev-vdW-DF2": 0.0, "r²SCAN+rVV10": 0.0, "optB88-vdW": 0.0}, {"member": "SiH2I2", "note": "TiF3 leaves as fast as its vapour pressure in the model allows at 275 to 325 °C in rev-vdW-DF2; 375 to 475 °C in r²SCAN+rVV10; 325 to 400 °C in optB88-vdW. That rate is an upper bound, and the pressure can be several powers of ten off, so any etching, onset or end of growth there is unsure. Whether the film grows up to 400 °C in rev-vdW-DF2 is reversed if a metal atom can join or leave the film with one halogen, as at a kink.", "rev-vdW-DF2": 0.0, "r²SCAN+rVV10": 0.0, "optB88-vdW": 0.0}, {"member": "SiH3CH3", "note": "With shared crowding, 25 K. TiF3 leaves as fast as its vapour pressure in the model allows at 275 °C in rev-vdW-DF2; 375 to 475 °C in r²SCAN+rVV10; 325 °C in optB88-vdW. That rate is an upper bound, and the pressure can be several powers of ten off, so any etching, onset or end of growth there is unsure. Near or below the simulated amounts of Si*, DFT's layers rebuild the face or react, so their saturation is unsure, and a real face may go on reacting.", "rev-vdW-DF2": 0.0, "r²SCAN+rVV10": 0.0, "optB88-vdW": 0.0, "RPBE": 0.0}, {"member": "SiH3Cl", "note": "TiF3 leaves as fast as its vapour pressure in the model allows at 275 to 325 °C in rev-vdW-DF2; 375 to 475 °C in r²SCAN+rVV10; 325 to 400 °C in optB88-vdW. That rate is an upper bound, and the pressure can be several powers of ten off, so any etching, onset or end of growth there is unsure. Whether the film grows up to 400 °C in rev-vdW-DF2 is reversed if a metal atom can join or leave the film with one halogen, as at a kink. Near or below the simulated amounts of Si*, DFT's layers rebuild the face or react, so their saturation is unsure, and a real face may go on reacting.", "rev-vdW-DF2": 0.0, "r²SCAN+rVV10": 0.0}, {"member": "SiH3N(CH3)2", "note": "With shared crowding, 25 K. TiF3 leaves as fast as its vapour pressure in the model allows at 275 to 300 °C in rev-vdW-DF2; 375 to 475 °C in r²SCAN+rVV10; 325 to 400 °C in optB88-vdW. That rate is an upper bound, and the pressure can be several powers of ten off, so any etching, onset or end of growth there is unsure. Near or below the simulated amounts of Si*, DFT's layers rebuild the face or react, so their saturation is unsure, and a real face may go on reacting.", "rev-vdW-DF2": 0.0, "r²SCAN+rVV10": 0.0, "optB88-vdW": 0.0, "RPBE": 0.0}, {"member": "SiH4", "note": "With shared crowding, 0 K. TiF3 leaves as fast as its vapour pressure in the model allows at 275 to 325 °C in rev-vdW-DF2; 375 to 475 °C in r²SCAN+rVV10; 325 to 400 °C in optB88-vdW. That rate is an upper bound, and the pressure can be several powers of ten off, so any etching, onset or end of growth there is unsure. Near or below the simulated amounts of Si*, DFT's layers rebuild the face or react, so their saturation is unsure, and a real face may go on reacting.", "r²SCAN+rVV10": 0.0}, {"member": "SiH4 and then H2", "note": "TiF3 leaves as fast as its vapour pressure in the model allows at 275 to 325 °C in rev-vdW-DF2; 375 to 475 °C in r²SCAN+rVV10; 325 to 400 °C in optB88-vdW. That rate is an upper bound, and the pressure can be several powers of ten off, so any etching, onset or end of growth there is unsure. Near or below the simulated amounts of Si*, DFT's layers rebuild the face or react, so their saturation is unsure, and a real face may go on reacting.", "r²SCAN+rVV10": 0.0}, {"member": "SiHCl3 and then H2", "note": "TiF3 leaves as fast as its vapour pressure in the model allows at 275 to 300 °C in rev-vdW-DF2; 375 to 475 °C in r²SCAN+rVV10; 325 to 400 °C in optB88-vdW. That rate is an upper bound, and the pressure can be several powers of ten off, so any etching, onset or end of growth there is unsure. Up to 400 °C the film is etched as TiCl4 in only some functionals (350 to 400 °C in rev-vdW-DF2; 300 to 400 °C in optB88-vdW; 350 to 400 °C in RPBE), so that may be their error.", "rev-vdW-DF2": 0.0, "r²SCAN+rVV10": 0.0, "optB88-vdW": 0.0, "RPBE": 0.0}]}]}